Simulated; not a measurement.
{"formula": "CoSI", "space_group": "C2/m", "property": "effective masses", "method": {"name": "r²SCAN+rVV10 without spin–orbit coupling or phonons, as the bare bands' conductivity masses, averaged over each edge's carriers at 300 K", "program": "The DFT code and BoltzTraP2 26.3.1", "known_error": "We have no test on the edges of a gap that may lie between d levels, whose masses depend strongly on the functional."}, "notes": ["The layers lie in the bc plane.", "A carrier's mass is the harmonic mean over directions.", "The distance to the next band is the least at one k-point, among the states within 0.1 eV of the edge.", "Spin–orbit coupling on its heavy atoms can change the masses markedly.", "Coordinates of k are in the reciprocal axes of the conventional cell."], "caution": "Some of these results are doubtful; see the notes after them.", "values": {"electron_mass_mₑ": 0.84, "electron_masses_by_direction_mₑ": {"at 12° from c": 0.47, "along b": 0.99, "at 12° from the normal to the bc plane": 2.1}, "electron_mass_within_layers_mₑ": 0.66, "electron_density_of_states_mass_mₑ": 2.3, "effective_density_of_conduction_states_at_300_K_per_cm3": 8.6e+19, "conduction_bottom_at": "zone-boundary point k = (1, 0, −0.5)", "distance_to_the_next_conduction_band_eV": 0.17, "hole_mass_mₑ": 1.3, "hole_masses_by_direction_mₑ": {"along b": 0.64, "at 15° from the normal to the bc plane": 1.6, "at 15° from c": 6.7}, "hole_mass_within_layers_mₑ": 1.2, "hole_density_of_states_mass_mₑ": 5.0, "effective_density_of_valence_states_at_300_K_per_cm3": 2.8e+20, "valence_top_at": "near k = (0.25, 0.08, −0.13)", "distance_to_the_next_valence_band_eV": 0.15}, "structure": {"cell": {"a": 14.681, "b": 3.495, "c": 6.153, "beta": 124.1}, "sites": [["Co", "4i", 0.251, 0, 0.2759], ["S", "4i", 0.1592, 0, 0.4582], ["I", "4i", 0.3774, 0, 0.0892]], "relaxed_in": "r²SCAN+rVV10", "starting_structure": "a guess, made by putting other elements into a structure that a learned potential had relaxed, and scaling its cell"}, "ground_state": {"method": "r²SCAN+rVV10", "program": "dft", "energy_above_hull_meV_per_atom": 113, "magnetic_order": "none"}, "notes_on_the_results": {"notes": ["HSE06 puts the valence top at Γ, so the holes' masses may differ from these.", "With spin–orbit coupling the valence top is at Γ, so the holes' masses may differ from these.", "The gap of these bands, 0.55 eV, is well under HSE06's with spin–orbit coupling, 1.13, but HSE06 can overstate the gaps of such compounds, so either may be the nearer.", "The remaining notes are on the crystal's structure and ground state.", "At its size, the gap in r²SCAN+rVV10 is typically 20 to 40% too narrow, by our tests, and can be under half the real one."]}, "run_times": {"this_property": ["r²SCAN+rVV10 single point with band energies, 2 runs (6 atoms, 160 k-points): 11 s (bands at 2 k-points) and 37 s (bands at 121 k-points) on 4 vCPUs (Intel Xeon).", "r²SCAN+rVV10 single point with band energies, 4 runs (6 atoms, 160 k-points): from 7 s (bands at 263 k-points) to 15 s (bands at 291 k-points) on 16 vCPUs (Intel Xeon), summing to 43 s.", "BoltzTraP2, band interpolation and Boltzmann transport (6 atoms, 6 bands, 635 irreducible k-points): 16 s on 4 vCPUs (AMD EPYC).", "Together these used 16 vCPU-minutes."]}}